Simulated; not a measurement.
{"property": "local vibrational modes of a defect", "host": "wurtzite AlN", "formula": "AlN", "defect": "Hf on a site of Al paired with an interstitial H", "symbol": "Hf_Al–H_i", "charge": "0", "space_group_of_the_host": "P6_3mc", "series": ["Local modes of an interstitial H paired with another defect, in wurtzite AlN", "Local modes of Hf_Al–H_i in wurtzite AlN, by charge", "Local modes of Hf_Al–H_i(0) across hosts"], "method": "Every value is calculated by DFT, and not measured, in the plane-wave PAW program VASP 6.6.1, and is in the meta-GGA r²SCAN unless it's under another method's name. The cell has 72 sites, on the lattice of r²SCAN in our DFT code, with one mean-value k-point, a cutoff of 500 eV and the PAW files Al, H_GW, Hf_sv_GW and N_GW_new. Each run began with a rough one in PBEsol. The form and spin that it starts from were the lowest at this charge in HSE06, in a search of many sites, shapes and spins in our DFT code, on an earlier build, in which this charge is stable for some Fermi levels. That leaves out states whose carrier spreads into the host's bands. Such a search misses a lower form in about 4% of cases. r²SCAN relaxed that start, and moved the light atom (H#1) by ±0.02 Å along three axes. The other force constants began as the perfect supercell's in r²SCAN, with guessed springs for new bonds. Those that a local mode needs were then calculated, by further moves along it, until at least 95% of it lay along calculated moves. That analysis is by our own code. To compare methods, the screened hybrid HSE06 and the GGAs PBEsol and RPBE were each set to relax the defect in that cell, and to move it there along the highest of those modes, up to three (only the highest of a degenerate set), allowing for a small change in their shape. All keep that one lattice. Each method's own would change its values. There is no dispersion term, spin–orbit coupling, temperature or zero-point expansion of the lattice.", "lab_check": "For modes of H, r²SCAN passed a check against 43 measured lines, mostly stretches, in Si, Ge, III–V and II–VI compounds and oxides. Taking the anharmonic fundamental where one is given, it was 3.3% off on average and 12% at worst, and its changes between defects in one host were 15% off, with the right sign in all 61 that were over 3%. Ten of those stretches have only a harmonic value, which was 5% too high on average. With the same anharmonic shifts, HSE06 was about 4% off (mostly too high), PBEsol 6% (mostly too low) and RPBE 3%. Over both H and heavier atoms, 45 isotope shifts were 4.6% off. Most of the measured lines were read in abstracts, reviews and tables, and no mode in a gap of the host's bands was among them.", "known_error": "In 95 defects in oxides, nitrides and other crystals with wide gaps, a cell of about twice this size changed local modes by 0.5% on average and 2.6% at most, but for one that relaxed otherwise. A 2×2×2 k-mesh changed those of about 120 defects by 0.2% on average and 3% at most. Harder PAW files at 950 eV changed 115 defects' modes by 0.5% on average and 7% at most. Moving every atom changed three defects' by at most 0.2%. A mode near a band's edge can count as local in one cell and not in another, and one can be missed if it's weakly localised, above all in a gap, or if it lies mostly on a displaced neighbour. Under 1,000 cm⁻¹ HSE06's values, which come from its forces, are now and then rough. ", "definitions": "A local mode here lies outside the perfect crystal's phonon bands (over 1% above their top, or in a gap and 2.5% clear of them), and has at least 30% of its kinetic energy on the light atoms and their neighbours. The defect's other atoms may have modes of their own, which are given apart, and only where they were calculated and lie over 2% above the bands. The point group is that of the atoms within about 3 Å of the defect, to 0.05 Å. Modes that it makes degenerate are given as one, at their mean, since the cell's shape and its k-points can split them, and can lower the point group too. Wavenumbers are harmonic unless they're called anharmonic, and are for each element's commonest isotope. Whether a mode shows in infrared absorption or Raman scattering isn't calculated. A light atom's force constants and own wavenumbers are with every other atom held, along its three principal axes, and aren't lines of a spectrum. Its quartiles are those of the wavenumbers among which its kinetic energy along that axis is shared once all atoms move. Inside the host's bands these are rough, since they rest mostly on the perfect crystal's force constants, and are no sharp lines. A small v is a vacancy.", "structure_in_r²SCAN": {"shape": "One Hf lies on a 4-fold site of Al, with 1 H at 1.85 Å and 5 N at 2.04 to 2.95 Å. One H lies between the sites, with 2 Al at 1.80 Å and 1 Hf at 1.85 Å. Those two atoms are 1.85 Å apart.", "point_group": "Cs", "atoms_Å": {"H#1": "0.000 0.000 0.000", "Al#2": "1.492 -0.843 -0.564", "Al#3": "0.011 1.714 -0.566", "Hf#4": "-1.498 -0.867 -0.665", "N#5": "1.610 0.931 -1.255"}, "largest_force_left_eV/Å": 0.004}, "electrons_in_r²SCAN": {"net_spin_μB": 0, "least_gap_within_one_spin_at_the_k_point_eV": 4.3, "energies_of_other_net_spins_above_it_unrelaxed_eV": {"2 μB": 4.26}}, "top_of_the_host's_phonon_bands_in_r²SCAN": "898 cm⁻¹, from the force constants of a perfect cell of 160 sites. Those lack the long-range field of the longest longitudinal optical waves, which may lie higher, or in a gap. Without that field a gap among the optical bands can also close, and a mode in it then isn't listed.", "local_modes": [{"r²SCAN_wavenumber_cm⁻¹": 1887, "degeneracy": 1, "lies": "110% above the host's phonon bands", "motion": "It mainly stretches Hf#4–H#1.", "shares_of_its_kinetic_energy": {"H#1": 0.99}, "moves_for_a_longest_of_1": {"H#1": "0.84 0.48 0.24"}, "changes_of_bonds_with_those_moves": {"H#1–Al#2": -0.4, "H#1–Al#3": -0.39, "H#1–Hf#4": 1.0, "H#1–N#5": -0.69}, "direction_of_H#1's_move": "76° from the c axis", "isotopes_in_r²SCAN": [{"change": "D in place of H at H#1", "wavenumber_cm⁻¹": 1345, "shift_cm⁻¹": -542.2, "ratio_of_H's_to_D's": 1.403}], "by_method_cm⁻¹": {"r²SCAN": 1887, "HSE06": 1878, "PBEsol": 1816, "RPBE": 1831}, "methods'_range_as_%_of_their_mean": 3.8}, {"r²SCAN_wavenumber_cm⁻¹": 1483, "degeneracy": 1, "lies": "65% above the host's phonon bands", "shares_of_its_kinetic_energy": {"H#1": 0.96}, "moves_for_a_longest_of_1": {"H#1": "-0.50 0.87 0.00"}, "changes_of_bonds_with_those_moves": {"H#1–Al#2": 0.82, "H#1–Al#3": -0.82}, "direction_of_H#1's_move": "90° from the c axis", "isotopes_in_r²SCAN": [{"change": "D in place of H at H#1", "wavenumber_cm⁻¹": 1073, "shift_cm⁻¹": -410.7, "ratio_of_H's_to_D's": 1.383}], "by_method_cm⁻¹": {"r²SCAN": 1483, "HSE06": 1471, "PBEsol": 1442, "RPBE": 1451}, "methods'_range_as_%_of_their_mean": 2.9}, {"r²SCAN_wavenumber_cm⁻¹": 1289, "degeneracy": 1, "lies": "43% above the host's phonon bands", "shares_of_its_kinetic_energy": {"H#1": 0.94}, "moves_for_a_longest_of_1": {"H#1": "-0.20 -0.12 0.97"}, "changes_of_bonds_with_those_moves": {"H#1–Al#2": 0.42, "H#1–Al#3": 0.43, "H#1–Hf#4": 0.13, "H#1–N#5": 0.77}, "direction_of_H#1's_move": "14° from the c axis", "isotopes_in_r²SCAN": [{"change": "D in place of H at H#1", "wavenumber_cm⁻¹": 949, "shift_cm⁻¹": -339.8, "ratio_of_H's_to_D's": 1.358}], "by_method_cm⁻¹": {"r²SCAN": 1289, "HSE06": 1281, "PBEsol": 1251, "RPBE": 1259}, "methods'_range_as_%_of_their_mean": 3.0}], "light_atoms_in_r²SCAN": [{"atom": "H#1", "neighbours_Å": {"Al#2": 1.805, "Al#3": 1.805, "Hf#4": 1.854, "N#5": 2.244}, "principal_axes": [{"axis": "-0.84 -0.48 -0.24", "force_constant_eV/Å²": 13.0, "own_wavenumber_cm⁻¹": 1876, "quartiles_cm⁻¹": [1890, 1890, 1890]}, {"axis": "-0.50 0.87 0.00", "force_constant_eV/Å²": 7.91, "own_wavenumber_cm⁻¹": 1461, "quartiles_cm⁻¹": [1480, 1480, 1480]}, {"axis": "-0.21 -0.12 0.97", "force_constant_eV/Å²": 5.89, "own_wavenumber_cm⁻¹": 1261, "quartiles_cm⁻¹": [1290, 1290, 1290]}], "harmonic_zero_point_energy_saved_by_D_meV": 83}], "bonds_by_method_Å": {"mean from H#1 to Al#2 and Al#3": {"r²SCAN": 1.805, "HSE06": 1.816, "PBEsol": 1.82, "RPBE": 1.815}}, "host_crystal": {"primitive_cell_Å": ["3.1071 0.0000 0.0000", "-1.5536 2.6908 0.0000", "0.0000 0.0000 4.9789"], "supercell_matrices": {"72 sites": [[-3, -1, -1], [3, 1, -1], [0, -3, 1]]}}, "run_times": ["r²SCAN relaxation, force constants and local modes, in VASP, in the small cell (73 atoms): 1,164 s on 16 vCPUs (AMD EPYC).", "HSE06 relaxation and displacements, in VASP, in the small cell (73 atoms): 1,087 s on 16 vCPUs (AMD EPYC).", "PBEsol relaxation and displacements, in VASP, in the small cell (73 atoms): 270 s on 16 vCPUs (AMD EPYC).", "RPBE relaxation and displacements, in VASP, in the small cell (73 atoms): 301 s on 16 vCPUs (AMD EPYC).", "r²SCAN single point at another spin, in VASP, in the small cell (73 atoms): 87 s on 16 vCPUs (Intel Xeon)."]}